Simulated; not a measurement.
{"reaction": "SiHCl3 + HCl → SiCl4 + H2", "what": "Protolysis in the gas: the Cl of HCl takes the place of H on Si, and that leaves with its H.", "about": "One reaction of two uncharged molecules in the gas. The first is a precursor for atomic layer or chemical vapour deposition, a fragment of one or the product of its earlier exchanges, and the other a co-reactant, etchant, by-product or radical that it may meet. Such reactions run where doses overlap, and are only analogues of those on a surface. The reaction was listed by rule, so the same pair may react faster in another way, and its molecules may never have been made. Each is taken as a monomer, though some, such as BH3 and many of Al's, dimerise. Formulas show which atoms are joined, and no multiple bonds.", "method": {"program": "PySCF 2.15.1, in Gaussian basis sets with density fitting. Elements beyond Kr have scalar-relativistic core potentials, and lighter ones no relativity.", "search": "The learned potential OrbMol-v2 searched each molecule's shapes, conformers and spins. It sought the path from random guesses with the bonds half made, and by drawing the free molecules together, and followed each saddle down on both sides. Isomers of one complex are taken to interconvert freely.", "structures": "The lowest few forms of each molecule and the lowest path's saddles were relaxed in ωB97X-D3(BJ), in def2-TZVP with def2-SVP on C and H. So were that path's intermediates, and the reactants' complex and the deepest one where the potential binds them by over 34 kJ/mol, in one whole spin. That functional also gave the harmonic vibrations (by finite differences), the dipoles, the Mayer bond orders and the Hirshfeld charges, whose free atoms are spherical, spin-restricted Hartree–Fock ones.", "energies": "Single points on those structures in def2-TZVPD, with no counterpoise correction. ωB97M-V is the main method, and each molecule has the spin that is lowest in it. Open shells are unrestricted, and so is a singlet saddle, pair's complex or molecule with a partly filled d shell, where ωB97X-D3(BJ) finds that lower. Those states were tested for stability only in that functional, from which the others start. The d⁰ molecules of Cr, Ru and Os were tested too, unless a doubt says otherwise, but are taken as open shells only where all four functionals prefer that by 8 kJ/mol or more, since exact exchange favours it. Other singlet molecules are restricted and untested. r²SCAN has no exact exchange, and usually puts barriers too low. Spin–orbit coupling is left out, but for the levels of free O, OH and halogen atoms, which are from separate first-order PBE0 runs in our DFT code.", "CCSD(T)": "On restricted Hartree–Fock orbitals with a frozen core, in def2-TZVPP, plus MP2's change on going to def2-QZVPP. It isn't extrapolated to a complete basis. Transition metals' outer s and p shells, and the d shells of Ga to Br and In to I, are correlated in these valence bases with no counterpoise correction, which overbinds their saddles and complexes (by up to 26 kJ/mol, or 39%, in a few tests in MP2).", "thermal_terms": "Ideal gases at 1 bar, of rigid rotors with unscaled harmonic vibrations, each in one conformer. The entropy of modes under about 100 cm⁻¹ is damped by Grimme's formula. All the methods share these terms.", "rates": "Transition-state theory from the free reactants over each saddle, with Eckart's tunnelling. That is in series with their meeting, as hard spheres 5 Å across, and with the products' parting, by detailed balance with such a meeting (or for a single product, with its falling apart at kT/h). They're forward rates, in the limit of high pressure, with any complex in a steady state. An error of 10 kJ/mol changes one eightfold at 300 °C. The shared entropies' error can be tenfold too, and isn't in the spread."}, "known_errors": ["Against measurements on small molecules, ωB97M-V missed three of our five marks. Its reaction enthalpies are off by 7 kJ/mol on average (8%) in 27 cases with no transition metal, which passed, and by 20 (24%) in 14 with one, which missed. Its 16 rates of abstraction are off threefold on average, which passed. Its 12 other rates are off twentyfold, and their changes between like cases by 106%, which missed. The worst are its only two of transition metals: Ti(NMe2)4 with NH3 is ten million times too slow, for no known reason, and Fe(CO)4 with H2, which changes spin, 20,000 times too fast. Its 20 activation energies are off by 7 kJ/mol (42%), which missed. In that order CCSD(T), which lacks that Ti case, is off by 6%, 16%, elevenfold, eightfold and 21%. Four more cases have no calculated rate. Nearly all the rates are of silanes and germanes, and none is of Mo, W, Ru, Rh or Ir, nor of an exchange between centres, a silylation, an addition to an oxo or a transfer of O.", "In 47 random cases with a rate, most of them small, a separate search from other random starts gave one over ten times higher in 1 (2%), by 300,000 times, and over ten times lower in 2.", "DFT refines only the potential's lowest saddle for a stage, unless that fails. "], "molecules": {"SiHCl3": {"spin": "singlet", "reacting_bonds": ["Si–H 1.47 Å, order 0.94"], "charges_e": ["Si +0.35"], "dipole_D": 0.83, "symmetry_number": 3}, "HCl": {"spin": "singlet", "reacting_bonds": ["H–Cl 1.28 Å, order 0.99"], "dipole_D": 1.26, "symmetry_number": 1}, "SiCl4": {"spin": "singlet", "reacting_bonds": ["Si–Cl 2.02 Å, order 1.25"], "charges_e": ["Si +0.34"], "dipole_D": 0.01, "symmetry_number": 12}, "H2": {"spin": "singlet", "reacting_bonds": ["H–H 0.76 Å, order 1.00"], "dipole_D": 0.0, "symmetry_number": 2}}, "reaction_enthalpy_at_298_K_kJ_mol": {"ωB97M-V": -75.8, "PW6B95-D3(BJ)": -76.3, "PBE0-D3(BJ)": -73.8, "r²SCAN-D4": -80.9, "CCSD(T)": -72.5, "range": "8.4 kJ/mol, 11% of their mean size", "signs": "agree"}, "of_which_zero_point_kJ_mol": -9.6, "reaction_entropy_at_298_K_J_mol_K": -39.1, "ωB97M-V_reaction_free_energy_at_1_bar_kJ_mol": {"100 °C": -61.3, "200 °C": -57.7, "300 °C": -54.4, "400 °C": -51.2}, "paths": [{"whole_spin": "singlet", "tries": 192, "path": "The lowest found. A lower one may exist.", "stages": [{"saddle_between": "the reactants' complex and the products' complex, by descents in DFT", "imaginary_mode_cm-1": "980i", "enthalpy_over_the_free_reactants_at_298_K_kJ_mol": {"ωB97M-V": 177.0, "PW6B95-D3(BJ)": 168.7, "PBE0-D3(BJ)": 158.5, "r²SCAN-D4": 154.0, "CCSD(T)": 187.4, "range": "33.4 kJ/mol, 20% of their mean size", "signs": "agree"}, "of_which_zero_point_kJ_mol": -0.2, "entropy_at_298_K_J_mol_K": -136.1, "parting": ["Si–H 1.66 Å, order 0.47", "H–Cl 1.64 Å, order 0.32"], "forming": ["Si–Cl 2.42 Å, order 0.68", "H–H 0.94 Å, order 0.41"], "other_bonds_between_the_two": ["Si–H 1.80 Å, order 0.21"], "charge_on_the_first_reactants_atoms_e": 0.09, "structure_Å": "Cl 0.00 0.00 0.00; Si 1.84 0.66 0.47; H 2.48 1.95 -0.37; Cl 1.41 2.15 1.84; Cl 3.10 -0.51 1.54; Cl 2.72 -0.26 -1.59; H 2.68 1.28 -1.00"}]}], "rates": {"°C": [100, 200, 300, 400], "log10_rate_constant_cm3_per_molecule_and_s": {"ωB97M-V": [-38.0, -32.7, -29.3, -26.8], "PW6B95-D3(BJ)": [-36.9, -31.8, -28.5, -26.1], "PBE0-D3(BJ)": [-35.4, -30.7, -27.6, -25.3], "r²SCAN-D4": [-34.8, -30.2, -27.2, -25.0], "CCSD(T)": [-39.5, -33.9, -30.2, -27.6], "range": [4.7, 3.7, 3.0, 2.6]}, "ωB97M-V_log10_chance_per_collision": [-28.6, -23.4, -20.0, -17.5], "ωB97M-V_limited_at_300_°C_by": "a saddle", "ωB97M-V_tunnelling_factor_at_the_highest_saddle": [2.0, 1.5, 1.3, 1.2]}, "run_times": ["search over shapes, conformers and spins, with the learned potential OrbMol-v2, 4 runs (2 to 5 atoms): 10 to 15 s each on 4 vCPUs (AMD EPYC, Intel Xeon).", "ωB97X-D3(BJ) relaxations and vibrations, and single points in four functionals, in PySCF, 2 runs (5 atoms): 83 to 105 s each on 8 vCPUs (AMD EPYC, Intel Xeon).", "ωB97X-D3(BJ) relaxations and vibrations, and single points in four functionals, in PySCF, 2 runs (2 atoms): 8 s each on 4 vCPUs (AMD EPYC).", "search for a reaction's path, with the learned potential OrbMol-v2, 2 runs (7 atoms): 119 to 136 s each on 16 vCPUs (AMD EPYC, Intel Xeon).", "ωB97X-D3(BJ) saddle search and vibrations, and single points in four functionals, in PySCF (7 atoms): 450 s on 8 vCPUs (AMD EPYC).", "CCSD(T) in a triple-zeta basis, and MP2 in that and a quadruple-zeta one, in PySCF, 2 runs (5 to 7 atoms): 164 to 174 s each on 8 vCPUs (AMD EPYC).", "CCSD(T) in a triple-zeta basis, and MP2 in that and a quadruple-zeta one, in PySCF, 3 runs (2 to 5 atoms): 4 to 143 s each on 4 vCPUs (AMD EPYC)."]}